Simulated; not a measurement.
{"formula": "Cm2GeCl2", "space_group": "P-3m1", "property": "magnetic ground state among collinear orders", "method": {"name": "r²SCAN+rVV10", "program": "dft", "known_error": "On compounds of Ce, Yb and the actinides in our tests, it told rightly whether a magnet has a net moment or is an antiferromagnet in 29 of 41, and gave moments to 30 of 43 that have no magnetic order."}, "notes": ["The moments are spins alone, and a site's is that within a sphere whose radius is about 0.4 of its atom's shortest bond.", "The values with spin–orbit coupling rest on a further run, with no atom moved and the spins started along c. All the others leave it out.", "Nearly all the compounds of Cm from which the hull is built are copies of like elements' compounds, so a missing competing phase is likelier than usual."], "caution": "Some of these results are doubtful; see the notes after them.", "values": {"magnetic_order": "antiferromagnetic", "kind_of_order_is_decided_in_this_method": true, "net_moment_μB_per_formula_unit": 0.0, "site_moments_μB": {"Cm": [6.77, -6.77]}, "with_spin_orbit": {"sizes_of_spin_moments_μB": {"Cm": 6.6}}, "without_it_on_the_same_k_points": {"sizes_of_spin_moments_μB": {"Cm": 6.76}}, "list_of_orders": [{"order": "the ground state's order (spins opposed in 1/3 of the Cm–Cm pairs at 4.08 Å and 2/3 at 6.24 Å)", "energy_meV_per_magnetic_atom": -8.1}, {"order": "spins opposed in 1/3 of the Cm–Cm pairs at 4.08 Å and 1/3 at 6.24 Å", "energy_meV_per_magnetic_atom": -8.1}, {"order": "spins opposed in all of the Cm–Cm pairs at 4.08 Å and none at 6.24 Å", "energy_meV_per_magnetic_atom": -3.4}, {"order": "spins opposed in all of the Cm–Cm pairs at 4.08 Å and all at 6.24 Å", "energy_meV_per_magnetic_atom": -2.5}, {"order": "parallel spins", "energy_meV_per_magnetic_atom": 0}]}, "structure": {"cell": {"a": 4.192, "c": 9.019}, "sites": [["Cm", "2d", "1/3", "2/3", 0.1819], ["Ge", "1a", 0, 0, 0], ["Cl", "2d", "1/3", "2/3", 0.6473]], "relaxed_in": "r²SCAN+rVV10", "starting_structure": "a guess, made by putting other elements into another crystal's structure, with its cell estimated from like compounds, by learned potentials and a fit to DFT's volumes"}, "ground_state": {"method": "r²SCAN+rVV10", "program": "dft", "energy_above_hull_meV_per_atom": 9}, "notes_on_the_results": {"notes": ["By their coarse meshes of k-points, the list's energies can be several meV off.", "Spins are opposed in 1/3 of the Cm–Cm pairs at 4.08 Å and in 2/3 at 4.19 Å. The spins form alternating (101) layers, 3.4 Å apart.", "This is the lowest state found from eight collinear starts. The list's distances and energies, per Cm, are from rougher runs with fewer k-points, on the structure relaxed from parallel spins. With the two compared states relaxed and with the full k-points, this state lies 7.4 meV per Cm below parallel spins. The list leaves out further states, from +0.4 up. In the list, the state at 0 is a metal.", "In r²SCAN+rVV10, a gap as narrow as this crystal's is often half the real one, or less."]}}